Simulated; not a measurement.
{"material": "P-62m Pd₂Ge(10-10) on R-3m SrZrN₂(10-14)", "family": "metals on semiconductors and insulators", "design": {"substrate": "SrZrN2", "film": "Pd2Ge", "fit": 1}, "method": "One abrupt interface between two stoichiometric slabs in vacuum, at 0 K, with the film strained to the substrate. Indices are on the axes of each space group's standard setting. Each crystal was relaxed beforehand in r²SCAN+rVV10 in VASP. The learned potential PET-MAD ranked its faces and endings, and with D3 chose the arrangement, and but for magnetic metals and some other magnets set the film's thinning and inner displacements and each slab's far face, which DFT holds as they are. r²SCAN+rVV10 in our DFT code (PAW, 480 eV, dipole correction) relaxed up to 6 Å on each side of the interface, and the same atoms of each slab alone, for up to three pairs of endings. The values are those of the pair with the highest work of separation less the cost of its two cuts, which is the potential's less what the bare slabs gain in DFT. Band edges are those of the unstrained bulk crystals in HSE06, plus any spin–orbit shift from r²SCAN in VASP, lined up by the atoms' potentials in each slab's middle, and followed to the interface along any field there.", "check_against_measurements": {"summary": "The barriers were compared with published measurements on 249 pairs, whatever face was measured and with a pair's two barriers related by its measured gap, and were 0.45 eV off for electrons and 0.53 for holes (root mean square), with the largest misses on wide gaps. Their differences between two substrates under one metal beat predicting none, though for electrons only narrowly without the gaps of over 5 eV, but those between two metals on one substrate didn't: they were 0.44 eV off against 0.38, though 70% of those measured at 0.2 eV or more had the right sign. The works were compared with those of 62 pairs, mostly from liquid drops on ceramics or glass and then raised by 28% (the median by which the solid metals' calculated surface energies exceed their liquids' measured surface tensions), and were 0.76 J/m² too high on average, most of all on nitrides, SiC and diamond, and their differences were worse than predicting none (1.04 against 0.54 J/m²). The dipole is unchecked. Where two metals' barriers were calculated to differ by 0.65 eV or more, the measured difference was typically a third of that, so a ranking of metals is the calculation's, and may not hold in real contacts. The 25 electron barriers that were calculated at 0.6 eV or less, with 1.5 eV or more for holes, were 0.5 eV too low on average. About a fifth of the library was added after this comparison: most of its magnets, ordered alloys and semimetals, every crystal of over 24 atoms, and those with Pr, Nd or a noble gas. Eleven electron barriers with those metals, seven of them Cr's, were then 0.77 eV off, or 0.43 without Cr on BN, which was 2.2 eV too low. Three more were stopped unfinished.", "properties": {"electron barrier": {"bar": "missed, with an error in a change of substrate of 0.63 eV, against a bar of 0.40 and 1.31 for predicting no change", "least_change_taken_as_resolved": "0.65 eV"}, "hole barrier": {"bar": "missed, with an error in a change of substrate of 0.80 eV, against a bar of 0.40 and 1.71 for predicting no change", "least_change_taken_as_resolved": "0.8 eV"}}, "failed": {"a barrier's change between two metals on one substrate": "an error of 0.44 eV, against a bar of 0.40 and 0.38 for predicting no change", "work of separation": "an error in a change of 1.04 J/m², against a bar of 0.45 and 0.54 for predicting no change"}}, "known_limit": "Against measurements of liquid metals on crystals with a gap, this method's works of separation did worse than predicting no change. They are those of ideal, clean faces, and can be many times the measured ones, above all on diamond, SiC and nitrides. Our DFT code often warns that a k-mesh, which is shifted off Γ, lacks the crystal's symmetry. For 107 bulk crystals with that warning, the HSE06 gaps were within 0.1 eV of VASP's. Its effect on the slabs is untested.", "warnings": ["Nothing tests how far the two crystals would react in time, or whether this interface could be grown. Other faces, endings or oxygen contents can give very different values."], "caution": "Some of these results are doubtful; see the notes after them.", "substrate": {"formula": "SrZrN2", "space_group": "R-3m", "lattice_lengths_A": [3.37, 3.37, 17.731], "face": "(10-14)", "cells_in_the_ending": 1, "outer_planes_before_relaxing": "SrZrN, N at 0.3 Å, SrZrN at 2.5 Å, N at 2.8 Å", "on_the_relaxed_bare_face": "each element's outermost atom lies at a depth of 0.0 Å for Sr, 0.2 Å for N and 0.4 Å for Zr", "hse06_gap_eV": 1.15, "r2scan_rvv10_gap_without_spin_orbit_coupling_eV": 0.6, "spin_orbit_coupling_included": true, "bare_ionisation_energy_eV": 3.5, "bare_electron_affinity_eV": 2.35}, "film": {"formula": "Pd2Ge", "space_group": "P-62m", "lattice_lengths_A": [6.668, 6.668, 3.485], "face": "(10-10)", "cells_in_the_ending": 1, "outer_planes_before_relaxing": "Pd, Ge at 0.4 Å, Pd at 0.7 Å, Pd at 2.0 Å", "on_the_relaxed_bare_face": "each element's outermost atom lies at a depth of 0.0 Å for Pd and 0.3 Å for Ge", "note": "The lattice lengths are the unstrained crystal's, and the bare levels the strained film's.", "bare_work_function_eV": 4.67}, "fit": "2 cells of Pd₂Ge(10-10) on 2 of SrZrN₂(10-14), with [1-210] along [1-210], in 47.7 Å² and 116 atoms; the film is strained by +1.5% and +1.1% in the plane and −1.6% along its normal", "values": {"electron_barrier_eV": -0.08, "hole_barrier_eV": 1.23, "work_of_separation_J_per_m2": 1.93, "shortest_distance_across_A": 1.96, "interface_dipole_eV": 2.4}, "standard_errors": {"electron_barrier_eV": 0.2, "hole_barrier_eV": 0.2, "interface_dipole_eV": 0.2}, "definitions": {"electron_barrier_eV": "The substrate's conduction edge less the Fermi level.", "hole_barrier_eV": "The Fermi level less the substrate's valence edge.", "work_of_separation_J_per_m2": "The energy to part the interface into two relaxed slabs, with the film still strained.", "shortest_distance_across_A": "The shortest distance between an atom of the substrate and one of the film.", "interface_dipole_eV": "How far joining raises the film's levels against the substrate's, from where a common vacuum level puts them.", "standard_errors": "Rough allowances for tied endings, a field in a slab, charge in r²SCAN's bands or a semimetal's gap on the k-mesh. They aren't statistical, and leave out the method's own error."}, "search": ["the learned potential PET-MAD, with D3's dispersion, relaxed 30 placings of 3 pairs of endings, and has a work of separation of 1.94 J/m² for this one", "SrZrN₂ ends, before relaxing and in one cell of its face, in SrZrN, N at 0.3 Å, SrZrN at 2.5 Å, N at 2.8 Å", "Pd₂Ge ends, before relaxing and in one cell of its face, in Pd, Ge at 0.4 Å, Pd at 0.7 Å, Pd at 2.0 Å"], "other_endings": ["in the same DFT with Pd₂Ge ending in Pd₂Ge, Pd at 1.5 Å, Ge at 1.9 Å, Pd at 2.3 Å, which ranks 0.33 J/m² behind: electron barrier −0.06 eV, hole barrier 1.21 eV, dipole +2.40 eV and work of separation 1.58 J/m², with a bare work function of 4.70 eV for Pd₂Ge and Ge–N nearest across (its joined cell's furthest atom, of Ge, moved 0.71 Å; less sure, for charge in r²SCAN's own bands and a negative barrier)", "in the same DFT with Pd₂Ge ending in Pd, Ge at 0.3 Å, Pd at 0.7 Å, Pd₂Ge at 2.3 Å, which ranks 0.53 J/m² behind: electron barrier 0.37 eV, hole barrier 0.77 eV, dipole +2.00 eV and work of separation 1.33 J/m², with a bare work function of 4.72 eV for Pd₂Ge and Pd–N nearest across (its joined cell's furthest atom, of Pd, moved 0.56 Å)"], "bonding": "shortest distance across 1.96 Å (Ge–N, the film's atom first); contacts within 1.17 times their covalent radii and 0.7 Å of both atoms' shortest: Ge–N 2.1 per nm² at 1.96 Å, Pd–N 4.2 per nm² at 2.16–2.25 Å, Pd–Sr 4.2 per nm² at 2.93–3.52 Å, Pd–Zr 2.1 per nm² at 2.93 Å, Ge–Sr 4.2 per nm² at 3.18–3.59 Å, Ge–Zr 2.1 per nm² at 3.40 Å", "structure": {"cell_A": [[6.739, 0.0, 0.0], [0.0, 7.076, 0.0], [0.0, 0.0, 48.0]], "symbols": "N Sr Zr N N Sr Zr N N Sr Zr N N Sr Zr N N Sr Zr N N Sr Zr N N Sr Zr N N Sr Zr N N Sr Zr N N Sr Zr N N Sr Zr N N Sr Zr N N Sr Zr N N Sr Zr N N Sr Zr N N Sr Zr N N Sr Zr N N Sr Zr N N Sr Zr N N Sr Zr N Pd Pd Ge Pd Ge Pd Pd Ge Pd Pd Pd Ge Pd Ge Pd Pd Ge Pd Pd Pd Ge Pd Ge Pd Pd Ge Pd Pd Pd Ge Pd Ge Pd Pd Ge Pd", "substrate_atoms": 80, "positions_from_the_learned_potential_A": [[3.36, 1.75, 7.17], [1.68, 6.74, 6.95], [1.69, 3.19, 7.38], [3.36, 4.77, 7.39], [1.68, 3.31, 9.46], [3.37, 1.27, 9.62], [3.37, 4.92, 9.58], [1.68, 6.38, 9.75], [3.37, 4.93, 11.88], [1.68, 2.92, 12.04], [1.68, 6.46, 12.04], [3.37, 0.91, 12.2], [1.68, 6.54, 14.31], [3.37, 4.52, 14.47], [3.37, 0.99, 14.47], [1.68, 2.51, 14.64], [3.37, 1.07, 16.75], [1.68, 6.13, 16.91], [1.68, 2.59, 16.91], [3.37, 4.11, 17.07], [1.68, 2.67, 19.19], [3.37, 0.66, 19.35], [3.37, 4.2, 19.35], [1.68, 5.72, 19.51], [3.37, 4.28, 21.63], [1.68, 2.26, 21.79], [1.68, 5.8, 21.79], [3.37, 0.25, 21.95], [1.68, 5.88, 24.06], [3.37, 3.87, 24.22], [3.37, 0.33, 24.22], [1.68, 1.85, 24.39], [3.36, 0.41, 26.49], [1.68, 5.49, 26.65], [1.68, 1.87, 26.64], [3.37, 3.47, 26.8], [1.68, 2.01, 28.85], [0.01, 0.06, 29.37], [0.05, 3.51, 29.01], [1.68, 5.03, 29.04], [6.73, 1.75, 7.17], [5.05, 6.74, 6.95], [5.06, 3.19, 7.38], [6.73, 4.77, 7.39], [5.05, 3.31, 9.46], [0.0, 1.27, 9.62], [6.74, 4.92, 9.58], [5.05, 6.38, 9.75], [6.74, 4.93, 11.88], [5.05, 2.92, 12.04], [5.05, 6.46, 12.04], [6.74, 0.91, 12.2], [5.05, 6.54, 14.31], [6.74, 4.52, 14.47], [6.74, 0.99, 14.47], [5.05, 2.51, 14.64], [6.74, 1.07, 16.75], [5.05, 6.13, 16.91], [5.05, 2.59, 16.91], [6.74, 4.11, 17.07], [5.05, 2.67, 19.19], [6.74, 0.66, 19.35], [6.74, 4.2, 19.35], [5.05, 5.72, 19.51], [6.74, 4.28, 21.63], [5.05, 2.26, 21.79], [5.05, 5.8, 21.79], [6.74, 0.25, 21.95], [5.05, 5.88, 24.06], [6.74, 3.87, 24.22], [6.74, 0.33, 24.22], [5.05, 1.85, 24.39], [0.01, 0.41, 26.49], [5.06, 5.52, 26.71], [5.07, 1.91, 26.66], [0.0, 3.47, 26.82], [5.06, 2.05, 28.79], [3.36, 0.06, 29.27], [3.36, 3.49, 28.93], [5.02, 5.06, 29.26], [3.75, 6.97, 40.71], [6.09, 1.66, 40.95], [1.1, 6.97, 41.05], [1.91, 1.66, 39.54], [4.41, 1.66, 39.14], [6.53, 6.97, 38.72], [3.03, 6.96, 37.58], [1.0, 1.66, 37.24], [5.27, 1.66, 36.86], [0.26, 6.95, 35.34], [2.59, 1.53, 35.35], [4.44, 6.95, 35.26], [5.3, 1.8, 33.98], [1.08, 1.59, 33.4], [3.22, 6.99, 32.89], [6.27, 7.02, 32.22], [4.35, 1.98, 31.71], [1.91, 2.0, 31.09], [3.75, 3.43, 40.71], [6.09, 5.2, 40.95], [1.1, 3.43, 41.05], [1.91, 5.2, 39.54], [4.41, 5.2, 39.14], [6.53, 3.43, 38.72], [3.03, 3.42, 37.58], [1.0, 5.2, 37.24], [5.27, 5.2, 36.86], [0.4, 3.45, 35.39], [2.58, 5.33, 35.33], [4.27, 3.45, 35.43], [5.26, 5.05, 33.84], [1.03, 5.26, 33.4], [2.87, 3.42, 33.3], [6.42, 3.38, 31.95], [4.69, 5.08, 31.21], [2.01, 4.97, 31.18]], "relaxed_positions_A": [[3.36, 1.75, 7.17], [1.68, 6.74, 6.95], [1.69, 3.19, 7.38], [3.36, 4.77, 7.39], [1.68, 3.31, 9.46], [3.37, 1.27, 9.62], [3.37, 4.92, 9.58], [1.68, 6.38, 9.75], [3.37, 4.93, 11.88], [1.68, 2.92, 12.04], [1.68, 6.46, 12.04], [3.37, 0.91, 12.2], [1.68, 6.54, 14.31], [3.37, 4.52, 14.47], [3.37, 0.99, 14.47], [1.68, 2.51, 14.64], [3.37, 1.07, 16.75], [1.68, 6.13, 16.91], [1.68, 2.59, 16.91], [3.37, 4.11, 17.07], [1.68, 2.67, 19.19], [3.37, 0.66, 19.35], [3.37, 4.2, 19.35], [1.68, 5.72, 19.51], [3.37, 4.28, 21.63], [1.68, 2.26, 21.79], [1.68, 5.8, 21.79], [3.37, 0.25, 21.95], [1.68, 5.88, 24.06], [3.37, 3.87, 24.22], [3.37, 0.33, 24.22], [1.68, 1.85, 24.39], [3.35, 0.41, 26.5], [1.65, 5.5, 26.65], [1.66, 1.87, 26.63], [3.35, 3.48, 26.81], [1.65, 2.03, 28.86], [-0.05, 0.07, 29.46], [0.04, 3.5, 28.99], [1.61, 5.05, 29.02], [6.73, 1.75, 7.17], [5.05, 6.74, 6.95], [5.06, 3.19, 7.38], [6.73, 4.77, 7.39], [5.05, 3.31, 9.46], [0.0, 1.27, 9.62], [6.74, 4.92, 9.58], [5.05, 6.38, 9.75], [6.74, 4.93, 11.88], [5.05, 2.92, 12.04], [5.05, 6.46, 12.04], [6.74, 0.91, 12.2], [5.05, 6.54, 14.31], [6.74, 4.52, 14.47], [6.74, 0.99, 14.47], [5.05, 2.51, 14.64], [6.74, 1.07, 16.75], [5.05, 6.13, 16.91], [5.05, 2.59, 16.91], [6.74, 4.11, 17.07], [5.05, 2.67, 19.19], [6.74, 0.66, 19.35], [6.74, 4.2, 19.35], [5.05, 5.72, 19.51], [6.74, 4.28, 21.63], [5.05, 2.26, 21.79], [5.05, 5.8, 21.79], [6.74, 0.25, 21.95], [5.05, 5.88, 24.06], [6.74, 3.87, 24.22], [6.74, 0.33, 24.22], [5.05, 1.85, 24.39], [-0.01, 0.42, 26.49], [5.05, 5.54, 26.74], [5.05, 1.89, 26.67], [-0.02, 3.47, 26.84], [5.01, 2.05, 28.81], [3.26, 0.05, 29.26], [3.33, 3.5, 28.92], [4.94, 5.07, 29.39], [4.05, 7.01, 40.69], [6.39, 1.7, 40.93], [1.39, 7.0, 41.04], [2.21, 1.7, 39.53], [4.71, 1.7, 39.12], [6.83, 7.0, 38.7], [3.33, 7.0, 37.56], [1.3, 1.7, 37.22], [5.57, 1.7, 36.84], [0.59, 7.0, 35.44], [2.89, 1.65, 35.29], [4.67, 6.98, 35.31], [5.51, 1.67, 33.88], [1.33, 1.94, 33.45], [3.42, 6.88, 32.76], [7.13, 7.09, 32.36], [4.42, 1.79, 31.65], [1.93, 2.07, 31.08], [4.05, 3.47, 40.69], [6.39, 5.24, 40.93], [1.39, 3.47, 41.04], [2.21, 5.23, 39.53], [4.71, 5.24, 39.12], [6.83, 3.47, 38.7], [3.33, 3.46, 37.56], [1.3, 5.24, 37.22], [5.57, 5.24, 36.84], [0.58, 3.47, 35.38], [2.88, 5.28, 35.32], [4.66, 3.49, 35.34], [5.56, 5.27, 33.74], [1.29, 5.12, 33.49], [3.38, 3.53, 33.11], [6.36, 3.37, 31.89], [4.57, 5.08, 31.31], [1.89, 4.92, 31.16]], "largest_force_eV_per_A": 0.036}, "notes_on_the_results": {"warnings": ["The Fermi level has reached r²SCAN's own conduction band, whose carriers hold it back, so the barriers are less sure. The edges are read just behind the relaxed atoms.", "A negative barrier's size isn't reliable, since the edges were corrected after the charge had settled, and the k-mesh misses the band's extremum. It means that there is little or no barrier, and that the other is about the gap."]}, "run_times": ["structure search with the learned potential PET-MAD and D3 (116 atoms): 154 s on 16 vCPUs (Intel Xeon).", "r²SCAN+rVV10 potentials and edges of a bulk crystal in our DFT code (4 atoms): 5 s on 16 vCPUs (AMD EPYC).", "HSE06 band edges of a bulk crystal in our DFT code (4 atoms): 13 s on 16 vCPUs (AMD EPYC).", "r²SCAN+rVV10 relaxation of a slab in our DFT code, 7 runs (36 to 116 atoms): 44 to 764 s each on 16 vCPUs (AMD EPYC, Intel Xeon).", "r²SCAN+rVV10 single point of a slab in our DFT code, 7 runs (36 to 116 atoms): 40 to 505 s each on 16 vCPUs (AMD EPYC)."]}